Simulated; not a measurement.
{"formula": "OsI2F6", "space_group": "P-1", "property": "magnetic ground state among collinear orders", "method": {"name": "r²SCAN+rVV10", "program": "dft", "known_error": "On insulators without a U in our tests, it told rightly whether a magnet has a net moment or is an antiferromagnet in 124 of 135, missed measured ordered moments by 0.4 μB on average, and gave an order to 9 of 22 that really have none. Its competing phases and elements may have used any of our builds. Put on one zero, their energies agreed within 0.13 meV per atom in nine of ten, but about one magnetic run in fifty ended in another state."}, "notes": ["The moments are spins alone, and a site's is that within a sphere whose radius is about 0.4 of its atom's shortest bond. That holds only a third to three quarters of a 4d or 5d ion's spin.", "A label such as F1 counts that element's sites, in the structure's order.", "The values with spin–orbit coupling rest on a further run, with no atom moved and the spins started along c. All the others leave it out.", "Without a U, the gap in r²SCAN+rVV10 of a compound with moments on an open d shell can be several times too narrow.", "The magnetic orders were compared without spin–orbit coupling, which is strong on Os, and can change which is lowest."], "caution": "Some of these results are doubtful; see the notes after them.", "values": {"magnetic_order": "antiferromagnetic", "kind_of_order_is_decided_in_this_method": true, "net_moment_μB_per_formula_unit": 0.0, "site_moments_μB": {"Os": [1.37, -1.37], "F1": [0.12, -0.12], "F2": [0.11, -0.11], "F3": [0.09, -0.09], "F4": [0.13, -0.13], "F5": [0.14, -0.14], "F6": [0.1, -0.1]}, "with_spin_orbit": {"sizes_of_spin_moments_μB": {"Os": 1.33}}, "without_it_on_the_same_k_points": {"sizes_of_spin_moments_μB": {"Os": 1.37}}, "list_of_orders": [{"order": "the ground state's order (spins opposed in all of the Os–Os pairs at 4.93 Å, all at 5.02 Å, all at 5.41 Å and none at 5.64 Å)", "energy_meV_per_magnetic_atom": -1.5}, {"order": "spins opposed in all of the Os–Os pairs at 4.93 Å, all at 5.02 Å, none at 5.41 Å and all at 5.64 Å", "energy_meV_per_magnetic_atom": -1.4}, {"order": "spins opposed in none of the Os–Os pairs at 4.93 Å, all at 5.02 Å, none at 5.41 Å and none at 5.64 Å", "energy_meV_per_magnetic_atom": -1.4}, {"order": "spins opposed in none of the Os–Os pairs at 4.93 Å, all at 5.02 Å, all at 5.41 Å and all at 5.64 Å", "energy_meV_per_magnetic_atom": -1.3}, {"order": "parallel spins", "energy_meV_per_magnetic_atom": 0}]}, "structure": {"cell": {"a": 5.644, "b": 7.86, "c": 8.142, "alpha": 76.45, "beta": 78.68, "gamma": 80.77}, "sites": [["Os", "2i", 0.0637, 0.2025, 0.1801], ["I", "2i", 0.3875, 0.6135, 0.2655], ["I", "2i", 0.3772, 0.2525, 0.5607], ["F", "2i", 0.0571, 0.6655, 0.0168], ["F", "2i", 0.0764, 0.6231, 0.6915], ["F", "2i", 0.1892, 0.0724, 0.3796], ["F", "2i", 0.2204, 0.9095, 0.7489], ["F", "2i", 0.2185, 0.0271, 0.0612], ["F", "2i", 0.3467, 0.3193, 0.1183]], "relaxed_in": "r²SCAN+rVV10", "starting_structure": "a guess, made by putting other elements into another crystal's structure, and relaxing or resizing it with learned potentials"}, "ground_state": {"method": "r²SCAN+rVV10", "program": "dft", "energy_above_hull_meV_per_atom": 0}, "notes_on_the_results": {"notes": ["By their coarse meshes of k-points, the list's energies can be several meV off.", "Spins are opposed in all of the Os–Os pairs at 4.93 Å and in all at 5.02 Å. The spins form alternating (010) layers, 3.1 to 4.5 Å apart.", "This is the lowest state found from 22 collinear starts. The list's distances and energies, per Os, are from rougher runs with fewer k-points, on the structure relaxed from parallel spins. With the full k-points, and relaxed only where that promised a gain, this state lies 1.4 meV per Os below parallel spins. Relaxing this order promised next to no gain, so its structure is the one to which the parallel start relaxed. The list leaves out further states, from −1.1 up."]}}